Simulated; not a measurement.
{"title": "Ordered monolayers of R–PO(OH)₂ (R = octyl) on bare Cu(111)", "method": "Plane-wave PAW DFT in VASP 6.6.1, at 0 K with no vibrations. rev-vdW-DF2 relaxed the structures, and r²SCAN+rVV10, optB88-vdW and BEEF-vdW are single points on those. The three vdW-DFs use VASP's recommended PAW datasets at 500 eV, and r²SCAN+rVV10 harder ones at 600 eV. The single points have real-space projectors, a dipole correction and on a metal a finer mesh of k-points than the relaxations. Smearing is Gaussian, of 0.15 eV on a metal and otherwise 0.03, and energies are extrapolated to none. At each density, rigid molecules with extended chains were packed from random starts, the learned potential PET-MAD-S with D3 relaxed and varied the best of those, and DFT relaxed the lowest few. The free molecule is the lowest of up to four conformers, with its chain extended.", "known_errors": "This kind of calculation missed our marks against measured monolayers, each of which was compared at its measured density, or else at the one with the lowest energy per molecule. For 33 layers the change of work function was off by 0.5 to 0.6 eV (69 to 87%, by the functional), mostly too negative, which is about as poor as guessing one value. Only 8 of those were measured from a clean face, and there rev-vdW-DF2 was off by 0.4 eV (56%). The tilts of 22 were off by 23° (109%), mostly too large. The thicknesses of 13 were off by 18%, and the densities of 18 by 19%, both mostly too small. The energies are unchecked. A second, harder search of 55 random layers found a packing over 0.1 eV lower for 3 of them, by up to 0.3 eV (16%). It moved their changes of work function, which depend strongly on the packing, by about 0.14 eV (12%) on average, and by up to 1.6 eV. Finer k-points moved 16 layers' energies by at most 0.02 eV (0.3% on average). The layer is a perfect crystal with at most three molecules in its cell, on a flat face. So small a cell can space the heads unevenly, which overstates a layer's crowding. A real layer has disordered chains, domains and pinholes, and may rebuild the face, as thiolates do on Cu, Ag and Au by binding adatoms. The search started from the stated form of the head, with acidic protons free to move, so another form may be lower. No barrier to forming the layer, or to its falling apart, was calculated. The energies leave out the entropy that a gas loses on binding, and any solvent, so they don't by themselves say which density forms. ", "face": {"name": "bare Cu(111)", "made": "The slab was cut from the bulk crystal, with 4 atomic layers. The lowest 2 are held at the bulk's places. It keeps the lattice constants of r²SCAN+rVV10, and was relaxed again in each layer's own cell."}, "molecule": {"formula": "C₈H₁₉O₃P", "smiles": "OP(=O)(O)CCCCCCCC", "R": "octyl"}, "equation": "R–PO(OH)₂ → RPO₃* + H₂", "notation": "* marks what is on the face, and a negative energy is downhill from the clean face and the gas. A tilt is from the face's normal, and the thickness runs from the clean face's highest atom to each molecule's highest, both other than H, and is averaged over the cell's molecules. The change of work function is that of the vacuum level over the face, against that under the slab.", "layers": [{"molecules_per_nm²": 5.21, "area_per_molecule_Å²": 19.2, "molecules_in_the_cell": 2, "k_points": "5×10", "energy_of_the_equation_per_molecule_eV": {"rev-vdW-DF2": -1.01, "r²SCAN+rVV10": -1.39, "optB88-vdW": -1.51, "BEEF-vdW": -0.35}, "energy_per_area_in_rev-vdW-DF2_eV_per_nm²": -5.3, "change_of_work_function_eV": {"rev-vdW-DF2": -0.56, "r²SCAN+rVV10": -0.57, "optB88-vdW": -0.5, "BEEF-vdW": -0.33}, "work_function_of_the_clean_slab_eV": {"rev-vdW-DF2": 5.07, "r²SCAN+rVV10": 4.95, "optB88-vdW": 5.08, "BEEF-vdW": 4.99}, "tilt_of_each_tail_degrees": [24, 28], "thickness_Å": 12.0, "gauche_bonds_within_the_cell's_tails": 0, "each_molecule's_bonds_to_the_face_Å": ["O–Cu 1.87, O–Cu 1.98, O–Cu 2.04, O–Cu 2.06", "O–Cu 1.89, O–Cu 1.95, O–Cu 1.98, O–Cu 2.02, O–Cu 2.08, O–Cu 2.39"], "packings_relaxed_with_the_potential": 80, "DFT's_other_packings_above_it_eV_per_molecule": [0.1, 0.21, 0.4], "doubts": ["Some of these results are doubtful; see the notes after them."], "notes_on_the_results": {"doubts": ["The molecules have pulled 1 Cu a cell out of the face, so they may go on to etch it."]}}, {"molecules_per_nm²": 4.55, "area_per_molecule_Å²": 22.0, "molecules_in_the_cell": 1, "k_points": "9×9", "energy_of_the_equation_per_molecule_eV": {"rev-vdW-DF2": -1.2, "r²SCAN+rVV10": -1.53, "optB88-vdW": -1.67, "BEEF-vdW": -0.7}, "energy_per_area_in_rev-vdW-DF2_eV_per_nm²": -5.5, "change_of_work_function_eV": {"rev-vdW-DF2": -1.18, "r²SCAN+rVV10": -1.18, "optB88-vdW": -1.11, "BEEF-vdW": -0.95}, "work_function_of_the_clean_slab_eV": {"rev-vdW-DF2": 5.08, "r²SCAN+rVV10": 4.96, "optB88-vdW": 5.08, "BEEF-vdW": 4.98}, "tilt_of_each_tail_degrees": [38], "thickness_Å": 11.0, "gauche_bonds_within_the_cell's_tails": 0, "each_molecule's_bonds_to_the_face_Å": ["O–Cu 2.03, O–Cu 2.06, O–Cu 2.09, O–Cu 2.12, O–Cu 2.14, O–Cu 2.15"], "packings_relaxed_with_the_potential": 80, "DFT's_other_packings_above_it_eV_per_molecule": [0.01]}, {"molecules_per_nm²": 3.64, "area_per_molecule_Å²": 27.4, "molecules_in_the_cell": 1, "k_points": "7×10", "energy_of_the_equation_per_molecule_eV": {"rev-vdW-DF2": -0.85, "r²SCAN+rVV10": -1.19, "optB88-vdW": -1.24, "BEEF-vdW": -0.36}, "energy_per_area_in_rev-vdW-DF2_eV_per_nm²": -3.1, "change_of_work_function_eV": {"rev-vdW-DF2": -0.75, "r²SCAN+rVV10": -0.75, "optB88-vdW": -0.68, "BEEF-vdW": -0.55}, "work_function_of_the_clean_slab_eV": {"rev-vdW-DF2": 5.07, "r²SCAN+rVV10": 4.95, "optB88-vdW": 5.08, "BEEF-vdW": 4.99}, "tilt_of_each_tail_degrees": [48], "thickness_Å": 9.5, "gauche_bonds_within_the_cell's_tails": 0, "each_molecule's_bonds_to_the_face_Å": ["O–Cu 1.99, O–Cu 2.05, O–Cu 2.09, O–Cu 2.10, O–Cu 2.21"], "packings_relaxed_with_the_potential": 77, "DFT's_other_packings_above_it_eV_per_molecule": [0.15, 0.2]}], "between_the_densities": {"molecules_per_nm²_with_the_lowest_energy_per_molecule": {"rev-vdW-DF2": 4.55, "r²SCAN+rVV10": 4.55, "optB88-vdW": 4.55, "BEEF-vdW": 4.55}, "one_density_is_within_0.05_eV_of_the_lowest_in_every_method": true, "energy_of_each_added_molecule_eV": {"from 3.64 to 4.55 per nm²": {"rev-vdW-DF2": -2.6, "r²SCAN+rVV10": -2.9, "optB88-vdW": -3.4, "BEEF-vdW": -2.1}, "from 4.55 to 5.21 per nm²": {"rev-vdW-DF2": 0.3, "r²SCAN+rVV10": -0.5, "optB88-vdW": -0.4, "BEEF-vdW": 2.1}}, "note": "An added molecule's energy is a small difference between two layers, which magnifies their errors several times."}, "structure_of_one_layer": {"molecules_per_nm²": 4.55, "cell_Å": [[5.035, 0.0, 0.0], [2.518, 4.36, 0.0], [0.0, 0.0, 36.0]], "atoms_Å": ["Cu 3.78 3.63 1.00 held", "Cu 5.04 2.91 3.06 held", "Cu 6.27 2.20 5.19", "Cu 2.46 1.49 7.18", "Cu 2.52 1.45 1.00 held", "Cu 3.78 0.73 3.06 held", "Cu 5.03 -0.03 5.16", "Cu 3.84 3.64 7.14", "Cu 6.29 3.63 1.00 held", "Cu 2.52 2.91 3.06 held", "Cu 3.77 2.18 5.12", "Cu 5.01 1.37 7.16", "Cu 5.04 1.45 1.00 held", "Cu 1.26 0.73 3.06 held", "Cu 2.54 0.01 5.17", "Cu 6.30 3.61 7.95", "O 4.52 0.89 9.11", "P 3.79 2.17 9.60", "O 4.50 3.45 9.05", "O 2.30 2.16 9.16", "C 3.93 2.25 11.39", "C 3.44 3.57 12.00", "C 3.94 3.74 13.44", "C 3.54 5.06 14.09", "C 4.11 5.24 15.49", "C 3.73 6.56 16.15", "C 4.32 6.74 17.55", "C 3.93 8.06 18.21", "H 5.01 2.12 11.59", "H 3.41 1.38 11.83", "H 3.81 4.41 11.37", "H 2.34 3.62 11.96", "H 3.57 2.90 14.06", "H 5.04 3.66 13.45", "H 2.43 5.14 14.12", "H 3.88 5.90 13.45", "H 3.78 4.40 16.13", "H 5.22 5.16 15.44", "H 4.06 7.40 15.51", "H 2.63 6.64 16.21", "H 5.42 6.66 17.50", "H 4.00 5.89 18.19", "H 4.37 8.16 19.21", "H 4.26 8.92 17.60", "H 2.83 8.14 18.31"]}, "run_times": ["rev-vdW-DF2 relaxation of a molecule in VASP, with the learned potential PET-MAD-S choosing the steps, 4 runs (31 atoms): 406 to 775 s each on 32 vCPUs (AMD EPYC).", "single points of a molecule in VASP, in rev-vdW-DF2, optB88-vdW, BEEF-vdW (31 atoms): 419 s on 32 vCPUs (AMD EPYC).", "single points of a molecule in VASP, in r²SCAN+rVV10 (31 atoms): 472 s on 32 vCPUs (AMD EPYC).", "rev-vdW-DF2 relaxation of a molecule in VASP, with the learned potential PET-MAD-S choosing the steps (2 atoms): 160 s on 8 vCPUs (AMD EPYC).", "single points of a molecule in VASP, in rev-vdW-DF2, optB88-vdW, BEEF-vdW (2 atoms): 206 s on 8 vCPUs (AMD EPYC).", "single points of a molecule in VASP, in r²SCAN+rVV10 (2 atoms): 183 s on 8 vCPUs (AMD EPYC).", "search over packings with the learned potential PET-MAD-S and D3, 2 runs (86 atoms): 501 to 747 s each on 32 vCPUs (AMD EPYC).", "rev-vdW-DF2 relaxation in VASP, with the learned potential PET-MAD-S choosing the steps, 4 runs (86 atoms): 1,735 to 4,685 s each on 32 vCPUs (AMD EPYC).", "rev-vdW-DF2 relaxation in VASP, with the learned potential PET-MAD-S choosing the steps, 11 runs (16 to 49 atoms): 789 to 6,521 s each on 16 vCPUs (AMD EPYC, Intel Xeon).", "single points in VASP, in rev-vdW-DF2, optB88-vdW, BEEF-vdW (86 atoms): 3,048 s on 32 vCPUs (AMD EPYC).", "single points in VASP, in r²SCAN+rVV10, 6 runs (16 to 86 atoms): 846 to 3,553 s each on 32 vCPUs (AMD EPYC).", "single points in VASP, in rev-vdW-DF2, with spin (86 atoms): 856 s on 32 vCPUs (Intel Xeon).", "single points in VASP, in rev-vdW-DF2, optB88-vdW, BEEF-vdW, 5 runs (16 to 49 atoms): 1,594 to 4,266 s each on 16 vCPUs (AMD EPYC).", "search over packings with the learned potential PET-MAD-S and D3, 2 runs (45 to 49 atoms): 207 to 250 s each on 16 vCPUs (AMD EPYC).", "single points in VASP, in rev-vdW-DF2, with spin, 2 runs (45 to 49 atoms): 675 to 824 s each on 16 vCPUs (AMD EPYC, Intel Xeon)."]}